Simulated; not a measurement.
{"formula": "Zr9Mo4Rh", "space_group": "P6_3/mmc", "property": "plasma frequency and Fermi velocity", "method": {"name": "r²SCAN", "program": "The DFT code and BoltzTraP2 26.3.1", "known_error": "In our tests on 28 metals, its plasma frequencies missed the measured ones by 13% in the median and were mostly too high, most of all in the magnets Fe and FeSn, at 1.7 and 2.6 times the measured."}, "notes": ["BoltzTraP2 interpolated the bands from 576 irreducible k-points. The sums over the Fermi surface are at 300 K, without spin–orbit coupling. The plasma frequency is Drude's, unscreened. All electrons are taken to have one mean free path λ, which isn't calculated. Correlations that make electrons heavier are left out."], "structure": {"cell": {"a": 8.859, "c": 8.45}, "sites": [["Zr", "6h", 0.5434, 0.0868, 0.25], ["Zr", "12k", 0.1979, 0.3958, 0.0543], ["Mo", "2a", 0, 0, 0], ["Mo", "6h", 0.8907, 0.7814, 0.25], ["Rh", "2c", "1/3", "2/3", 0.25]], "relaxed_in": "r²SCAN", "starting_structure": "a guess, made by putting other elements into another crystal's structure, and relaxing or resizing it with learned potentials"}, "values": {"plasma_frequency_eV": 2.13, "rms_fermi_velocity_1e5_m_per_s": 2.02, "resistivity_times_mean_free_path_1e-16_ohm_m2": 24.1, "lowest_plasma_frequency_eV": 2.13, "highest_plasma_frequency_eV": 2.14, "resistivity_times_mean_free_path_along_best_axis_1e-16_ohm_m2": 23.3, "resistivity_times_mean_free_path_along_worst_axis_1e-16_ohm_m2": 25.8}, "ground_state": {"method": "r²SCAN", "program": "dft", "energy_above_hull_meV_per_atom": 6, "magnetic_order": "none"}, "notes_on_the_results": {"notes": ["The plasma frequency is 2.14 eV in the ab plane and 2.13 along c, with a root mean square of 2.13. On their own k-mesh, these sums have 0.87 states per eV and atom at the Fermi level.", "The resistivity times λ is 23.3 × 10⁻¹⁶ Ω m² in the ab plane and 25.8 along c, with a harmonic mean of 24.1."]}, "run_times": {"this_property": ["r²SCAN single point with band energies, 10 runs (28 atoms, 5×5×5 k-mesh): from 24 s (bands at 96 k-points) to 1.8 min (bands at 320 k-points) on 16 vCPUs, summing to 12 min.", "BoltzTraP2, band interpolation and Boltzmann transport, 5 runs (28 atoms): from 4 s (18 bands, 24 irreducible k-points) to 13 s (19 bands, 576 irreducible k-points) on 4 vCPUs (AMD EPYC), summing to 33 s.", "Together these used 3.1 vCPU-hours."]}}